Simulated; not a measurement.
{"what": "One Ar atom of 25 eV hits a rearranged form of amorphous Si₃N₄ with F and NH, along the normal, as an ion from a plasma would", "aimed_at": "a point 0.1 Å from the highest Si atom", "series": "Other records change one of the energy, the projectile, the angle, the aim and the surface.", "method": "Born–Oppenheimer dynamics on r²SCAN forces from plane-wave PAW DFT in VASP, at a cutoff of 400 eV, with the PAW files Si_GW, N_GW_new, H_GW, F_GW_new and Ar_GW, the Γ point, Gaussian smearing of 0.08 eV and no dipole correction. Our script moved the atoms by velocity Verlet, with a varying time step. The slab was relaxed in r²SCAN, to forces of 0.02 eV/Å, and starts at rest, with no thermal or zero-point motion. The Ar arrives as a neutral atom with 25 eV far from the surface, and stands for an ion that has been neutralised on its way in. The atoms at the slab's back are on weak springs, with friction and a mass of at least 16 daltons, so that they take up the shock as a deep solid would. Atoms over 6.1 Å to the side of the first contact have a weaker friction, which takes up what would have spread sideways, unless the projectile has touched them or they're off their sites. Spin-polarised states are tried as atoms come loose. They're also tried every 70 steps while a bond is broken. If a trial's state is lower, and the atom or group that gains the moment is loose, that gets the difference back as motion, having been pulled back by too high a state. Otherwise the difference is lost. Whatever comes clear of the slab is taken out of the cell, and its energy is corrected for the rest of its way by calculating it and the slab apart. The run ends 60 fs after the last atom had 1 eV or was on its way out, or at a limit of time or steps. It goes on for up to 510 fs after the hardest collision while a halogen, or a projectile heavier than He, is driven in and most of the energy is potential, since it may then rebound. If a bond has changed, an atom other than H is over 2 Å from its place, or the slab has gained or lost an atom, it's then relaxed with its back held, which is a sudden quench.", "surface": "The slab was cut from a glass that learned NEP potentials quenched from the melt, and that r²SCAN+rVV10 relaxed to zero stress. Its lower part is held, and the cut bonds there are capped with H. The learned PET-MAD-S 1.6 annealed both the glass and the slab's top, and r²SCAN+rVV10 then chose among several forms. This is one patch of 1.2 nm² of one glass, whose sites differ from each other and from other patches'. Its top has tetrahedra that share an edge, which may be unusually reactive. All that, and any count in its name, describes the surface as it was first made. A further search with nothing added, on learned potentials and then in DFT, found a rearranged form, which is the start here. Its energy against the first, in eV a cell, is -0.44 in r²SCAN+rVV10, -0.82 in RPBE and -0.46 in rev-vdW-DF2. Back bonds broken: 2 Si–N. New ones: 2 Si–N. Pairs of tetrahedra that share an edge, which may be unusually reactive: 6, against 5 at first. A real surface needn't have this form. For this impact it was repeated sideways, to 2 times the area. The cell is Si₆₂N₈₂F₁₀H₃₆, over 233 Å², and 8.8 Å thick. Here only 54 atoms count as its back, and the rest are free.", "known_errors": "This is one trajectory, and no yield or mean. The first collision changes smoothly with the aim and the energy, but what leaves and what damage stays can change wholly with a shift of a few tenths of an Å, as a real surface's vibrations would bring. The surface is undamaged, where one under a plasma is soon disordered. The electrons stay in their ground state, so an ion's neutralisation energy and any heating of the electrons are left out. Along the part of its path that lies no more than 1 Å outside the slab, Lindhard and Scharff's formula puts the projectile's loss to them at 0.7 eV (3% of its energy), which is only a rough guide for so slow an atom, and ignores the slab's gap, which should lessen it. The usual cells' sizes and frictions were tested with the learned potential NEP89 and a ZBL repulsion, on 780 impacts of Ar at 25 to 75 eV on 13 surfaces, against cells of about 800 to 1,500 atoms, which for the amorphous ones were wider but no deeper. The projectile's fate was the same in 97%, and the energy that it kept differed by a mean 0.4% of the impact's. Where either cell lost an atom off its top, both lost as many in about 70%. The counts of broken bonds differed by 28% of their mean. This sort of impact hasn't been checked against measurements.", "depths": "Depths count down from the host's top, which is the highest atom of its own elements in the slab at rest, outside any loose molecule, and are negative above that. Bonds are judged by distance.", "first_atoms_near_the_line_of_flight_in_r²SCAN": [{"atom": "F", "depth_Å": -0.63, "off_the_line_by_Å": 0.69, "bonded_to": "1 Si", "its_shortest_bond_Å": 1.59, "Bader_charge_e": -0.84}, {"atom": "Si", "depth_Å": 0.82, "off_the_line_by_Å": 0.1, "bonded_to": "3 N and 1 F", "its_shortest_bond_Å": 1.59, "Bader_charge_e": 3.11}, {"atom": "N", "depth_Å": 0.68, "off_the_line_by_Å": 1.72, "bonded_to": "3 Si", "its_shortest_bond_Å": 1.72, "Bader_charge_e": -2.3}, {"atom": "N", "depth_Å": 1.51, "off_the_line_by_Å": 1.53, "bonded_to": "3 Si", "its_shortest_bond_Å": 1.74, "Bader_charge_e": -2.3}], "outcome_in_r²SCAN": "The Ar is reflected, and keeps 2.84 eV (11.4% of its energy). Nothing else leaves within 308 fs. Once relaxed, atoms of the slab that have moved by over 1 Å: 2 F (the deepest began 0.3 Å beneath the host's top), of which 1 took a like atom's place. The furthest move is 3.01 Å. Bonds between its remaining atoms that are broken: 1 Si–F. New ones: 1 Si–F (1.63 Å).", "the_trajectory_in_r²SCAN": {"fs": 308, "steps": 211, "the_projectile's_greatest_depth_Å": -0.46, "its_closest_approaches_Å": {"F": 1.61, "N": 2.06, "Si": 2.17}, "what_came_clear": [{"what": "Ar", "through": "the top", "clear_after_fs": 168, "kinetic_energy_far_away_eV": 2.84, "degrees_from_the_normal": 53, "turned_by_degrees": 127, "cost_of_the_rest_of_its_way_when_taken_out_eV": 0.02}], "greatest_kinetic_energy_of_one_of_the_slab's_atoms_eV": {"Si": {"in_the_trajectory": 1.09, "from_a_head-on_collision_of_two_free_atoms": 24.24}, "N": {"in_the_trajectory": 1.79, "from_a_head-on_collision_of_two_free_atoms": 19.22}, "F": {"in_the_trajectory": 12.33, "from_a_head-on_collision_of_two_free_atoms": 21.84}, "H": {"in_the_trajectory": 0.36, "from_a_head-on_collision_of_two_free_atoms": 2.4}}, "where_the_energy_is_at_the_end_eV": {"the_motion_of_all_that_left": 2.84, "the_motion_of_all_that_stayed": 6.27, "potential_energy": 9.6, "taken_up_by_friction": 6.63, "lost_by_the_total's_error": -0.34}, "some_steps": {"columns": ["fs", "the projectile's depth, Å", "its kinetic energy, eV", "its nearest atom, Å", "the slab's kinetic energy, eV", "the potential energy, eV"], "rows": [[1.2, -3.77, 25.01, "F 3.21", 0.0, -0.01], [7.1, -3.12, 24.86, "F 2.58", 0.0, 0.14], [13.1, -2.47, 23.07, "F 1.98", 0.07, 1.84], [19.7, -1.84, 13.94, "F 1.61", 3.32, 7.79], [29.1, -1.26, 7.2, "F 2.21", 13.62, 4.18], [42.2, -0.72, 3.38, "N 2.06", 8.67, 13.03], [64.7, -0.47, 1.47, "N 2.37", 7.23, 16.36], [102.2, -1.04, 2.7, "F 2.64", 5.5, 15.99], [118.7, -1.39, 2.79, "F 2.68", 7.05, 14.05], [135.2, -1.76, 2.84, "F 2.91", 7.02, 13.64], [167.8, -2.5, 2.86, "F 3.64", 6.7, 13.0], [209.2, null, null, null, 7.1, 11.37], [290.2, null, null, null, 5.72, 10.71]]}}, "the_hardest_collision": {"about": "The step with the greatest force on the projectile, before anything had left. Its potential energy counts from the slab at rest and the projectile far away, and is a single point in each method on r²SCAN's structures.", "fs": 19.7, "depth_Å": -1.84, "nearest_atom": "F", "distance_Å": 1.61, "r²SCAN_force_eV_per_Å": 25.8, "the_projectile's_kinetic_energy_eV": 13.94, "potential_energy_eV": {"r²SCAN": 7.79, "r²SCAN+rVV10": 7.7, "PBEsol": 7.42, "RPBE": 8.12}, "the_methods'_spread": "0.70 eV, which is 3% of the impact's energy"}, "afterwards": {"about": "The slab was relaxed in r²SCAN to forces of 0.06 eV/Å, which can leave a few tenths of an eV of strain. The lasting energy is that of this slab, and of each atom or group that was taken out, relaxed and at rest, over the untouched slab's and the free projectile's. The other methods' are single points on r²SCAN's structures.", "lasting_energy_eV (negative is downhill)": {"r²SCAN": 3.65, "r²SCAN+rVV10": 3.6, "PBEsol": 3.37, "RPBE": 3.48}, "methods_on_its_sign": "they agree", "starting_places_with_no_like_atom_within_1_Å": "1 F", "the_furthest_moves_of_over_1_Å": ["F from -0.57 0.39 0.63 to -0.63 3.29 -0.17", "F from 0.01 3.48 -0.33 to 1.63 3.44 -0.54"]}, "starting_structure": {"about": "36 atoms at and beneath the first contact, relaxed in r²SCAN. All places are in Cartesian Å, with x and y from the aim, and z from the host's top. The line of flight crosses x = y = 0 at z = -0.82.", "cell": [[-10.136, 10.854, 0.0], [-11.321, -10.854, 0.0], [0.0, 0.0, 22.8]], "r²SCAN_gap_on_these_k-points_eV": 4.48, "atoms": ["H -0.74 -4.56 0.65", "F -0.57 0.39 0.63", "F 4.21 -1.26 0.61", "N -0.95 -3.81 0.00", "F 0.01 3.48 -0.33", "H -4.29 -0.76 -0.58", "N 0.83 -1.51 -0.68", "F -3.28 1.60 -0.72", "H -3.97 -2.93 -0.75", "Si -0.09 -0.03 -0.82", "Si 4.26 -1.42 -0.97", "H -3.44 3.72 -0.99", "Si 0.14 -3.04 -1.05", "N -4.80 -1.24 -1.32", "Si -2.01 -3.96 -1.37", "N 3.33 -2.83 -1.45", "N 0.87 1.25 -1.51", "H 3.93 2.52 -1.72", "N 3.14 -0.34 -1.73", "Si 0.15 2.81 -1.78", "N -1.55 -0.13 -1.82", "Si 2.08 -1.66 -1.86", "N 1.16 -4.24 -1.93", "Si -2.51 1.27 -2.09", "N -1.12 -2.73 -2.20", "N -1.48 2.64 -2.41", "Si 2.34 0.97 -2.44", "N 3.35 2.30 -2.53", "N 1.06 3.92 -2.77", "Si -1.52 -1.33 -3.12", "N -3.85 0.73 -3.13", "N 1.21 -1.76 -3.31", "N -3.04 -1.89 -3.71", "N 1.73 0.82 -4.09", "N -0.88 -0.31 -4.52", "Si 0.84 -0.61 -4.52"]}, "run_times": ["r²SCAN relaxation in VASP, 2 runs (190 atoms): 3,212 to 3,741 s each on 32 vCPUs (AMD EPYC, Intel Xeon).", "single points of a free atom or molecule in VASP, in several spin states (r²SCAN) (1 atoms): 32 s on 16 vCPUs (AMD EPYC).", "a leg of a r²SCAN trajectory in VASP, 4 runs (191 atoms): 1,494 to 7,354 s each on 32 vCPUs (AMD EPYC, Intel Xeon).", "single points in VASP (r²SCAN, r²SCAN+rVV10, PBEsol, RPBE), 3 runs (190 to 191 atoms): 456 to 599 s each on 32 vCPUs (AMD EPYC, Intel Xeon).", "single points of a free atom or molecule in VASP, in several spin states (r²SCAN, r²SCAN+rVV10, PBEsol, RPBE) (1 atoms): 54 s on 16 vCPUs (AMD EPYC).", "r²SCAN relaxation in VASP, after an impact, 2 runs (190 atoms): 1,288 to 6,488 s each on 32 vCPUs (Intel Xeon).", "r²SCAN single point in VASP, with Bader's charges by critic2 (190 atoms): 361 s on 32 vCPUs (AMD EPYC)."]}